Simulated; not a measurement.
{"material": "amorphous Si₉₀La₁₀ oxide", "family": "silicate, aluminate and oxynitride glasses", "design": {"Al": 0, "Mg": 0, "Sr": 0, "La": 10, "Y": 0, "Sc": 0, "Ta": 0, "Ti": 0, "nitrogen": 0}, "nominal_atomic_percent": {"Si": 30.51, "La": 3.39, "O": 66.1}, "method": "One small cell of this glass, which a learned potential quenched from the melt. r²SCAN in the DFT code relaxed the atoms without spin, in a cell whose volume the potential had set, and HSE06 was run on the result. A gap lies between a cell's highest filled and lowest empty levels at Γ, so tail and defect states count. The formation energy is from the elements' crystals and O₂ and N₂ molecules, with no correction. The quench is many orders of magnitude faster than any real melt's, and the glass has no hydrogen or pores, so a deposited film may be denser or lighter. This composition may crystallise or unmix when it is really melted.", "check_against_measurements": "None of these values has been checked against measurements.", "atoms_in_the_cell": {"La": 2, "O": 53, "Si": 25}, "shows_crystalline_order": false, "formation_energy_ev_per_atom": -2.972, "r2scan_gap_ev": 4.726, "hse06_gap_ev": 6.329, "relaxation": {"converged": true, "steps": 7, "energy_change_ev": -0.082, "largest_force_left_ev_per_angstrom": 0.035}, "structure_from_the_learned_potential": {"cubic_cell_side_angstrom": 10.694, "positions_angstrom": {"La": [[8.508, 9.22, 9.706], [9.769, 0.188, 6.951]], "O": [[9.88, 6.452, 6.173], [6.347, 5.873, 2.797], [7.848, 3.1, 9.475], [9.817, 10.426, 4.789], [5.367, 6.387, 0.362], [7.309, 0.648, 3.273], [2.643, 8.314, 7.082], [8.103, 5.163, 4.696], [8.109, 2.183, 5.254], [1.525, 6.759, 4.925], [4.859, 10.346, 3.404], [6.293, 5.218, 8.943], [0.301, 4.399, 5.055], [5.792, 3.09, 6.599], [3.34, 9.453, 1.35], [5.913, 0.771, 5.507], [10.284, 6.752, 0.783], [7.793, 7.231, 1.067], [3.787, 4.175, 7.882], [7.066, 3.315, 3.167], [8.722, 5.42, 10.011], [8.331, 4.759, 7.393], [3.636, 8.031, 3.66], [5.664, 8.369, 2.03], [7.289, 0.42, 9.99], [4.339, 7.009, 8.694], [10.141, 0.615, 9.528], [3.567, 1.703, 7.332], [9.445, 2.294, 2.934], [2.541, 9.154, 9.447], [4.002, 6.238, 6.244], [8.706, 5.01, 2.053], [1.628, 0.007, 7.422], [1.541, 7.228, 2.415], [0.417, 0.346, 2.529], [6.869, 9.15, 4.813], [1.317, 2.635, 3.438], [1.956, 0.598, 0.027], [7.31, 7.001, 6.331], [7.536, 1.417, 7.584], [0.086, 8.885, 8.148], [6.792, 7.831, 9.314], [0.797, 9.006, 0.605], [1.414, 9.262, 4.156], [1.341, 2.252, 8.836], [2.872, 3.942, 5.34], [1.589, 5.428, 7.085], [7.932, 9.398, 7.273], [5.452, 2.228, 9.038], [10.02, 8.653, 2.705], [1.177, 2.123, 6.142], [0.359, 2.353, 0.815], [5.291, 8.571, 6.772]], "Si": [[1.436, 3.241, 4.944], [6.813, 1.902, 6.202], [0.672, 1.452, 10.152], [7.552, 4.864, 3.219], [1.982, 1.586, 7.486], [4.657, 2.828, 7.764], [8.868, 6.011, 0.804], [6.247, 6.955, 1.587], [4.322, 9.063, 2.589], [4.089, 7.575, 7.192], [0.235, 1.946, 2.401], [5.715, 6.665, 9.469], [0.007, 9.883, 3.59], [8.374, 5.826, 6.148], [8.015, 2.07, 3.603], [6.247, 10.521, 4.215], [3.096, 4.956, 6.632], [2.211, 9.726, 0.221], [6.878, 8.564, 6.358], [1.663, 9.159, 8.062], [7.018, 1.737, 9.152], [7.796, 4.625, 8.93], [2.053, 7.806, 3.854], [0.309, 7.889, 1.641], [0.607, 5.809, 5.829]]}}, "structure_relaxed_by_dft": {"cubic_cell_side_angstrom": 10.694, "positions_angstrom": {"La": [[8.422, 9.241, 9.774], [9.795, 0.098, 6.96]], "O": [[9.896, 6.464, 6.159], [6.353, 5.855, 2.795], [7.857, 3.1, 9.455], [9.774, 10.418, 4.769], [5.358, 6.343, 0.356], [7.315, 0.651, 3.274], [2.677, 8.333, 7.073], [8.113, 5.145, 4.699], [8.089, 2.203, 5.255], [1.551, 6.732, 4.915], [4.886, 10.323, 3.398], [6.301, 5.223, 8.915], [0.31, 4.394, 5.067], [5.783, 3.075, 6.602], [3.348, 9.462, 1.353], [5.93, 0.76, 5.502], [10.246, 6.816, 0.714], [7.761, 7.222, 1.062], [3.796, 4.203, 7.876], [7.086, 3.315, 3.132], [8.694, 5.418, 10.019], [8.356, 4.77, 7.395], [3.603, 8.036, 3.634], [5.647, 8.335, 2.027], [7.25, 0.455, 10.027], [4.334, 7.008, 8.698], [10.141, 0.578, 9.58], [3.562, 1.728, 7.36], [9.463, 2.296, 2.971], [2.568, 9.173, 9.441], [4.022, 6.254, 6.24], [8.737, 5.045, 2.068], [1.631, 0.02, 7.432], [1.49, 7.207, 2.408], [0.421, 0.353, 2.537], [6.901, 9.152, 4.823], [1.329, 2.634, 3.449], [1.961, 0.618, 0.043], [7.328, 6.995, 6.329], [7.518, 1.392, 7.592], [0.126, 8.856, 8.086], [6.775, 7.815, 9.329], [0.831, 9.014, 0.588], [1.349, 9.227, 4.147], [1.307, 2.244, 8.841], [2.876, 3.959, 5.343], [1.602, 5.436, 7.087], [7.931, 9.379, 7.301], [5.448, 2.252, 9.05], [9.989, 8.689, 2.645], [1.184, 2.137, 6.153], [0.338, 2.362, 0.828], [5.32, 8.564, 6.785]], "Si": [[1.449, 3.244, 4.948], [6.816, 1.896, 6.214], [0.661, 1.443, 10.167], [7.567, 4.86, 3.209], [1.977, 1.598, 7.503], [4.658, 2.847, 7.775], [8.856, 6.03, 0.796], [6.226, 6.92, 1.58], [4.318, 9.053, 2.583], [4.109, 7.581, 7.198], [0.248, 1.95, 2.407], [5.703, 6.644, 9.473], [10.66, 9.883, 3.577], [8.398, 5.824, 6.144], [8.019, 2.072, 3.609], [6.266, 10.515, 4.219], [3.109, 4.978, 6.627], [2.229, 9.746, 0.216], [6.897, 8.556, 6.365], [1.696, 9.171, 8.063], [7.009, 1.744, 9.152], [7.798, 4.623, 8.922], [2.022, 7.792, 3.83], [0.293, 7.911, 1.612], [0.622, 5.8, 5.834]]}}, "run_times": ["a learned potential's quench at 7 K/ps in LAMMPS, 4 melts to a run, 4 runs (399 to 401 atoms): 4,296 to 4,379 s each on 4 vCPUs (AMD EPYC).", "a learned potential's quench of 6 small cells in LAMMPS (80 atoms): 176 s on 4 vCPUs (AMD EPYC).", "r²SCAN relaxation, 6 runs (80 to 82 atoms): 25 to 199 s each on 16 vCPUs (AMD EPYC, Intel Xeon).", "r²SCAN single point, 6 runs (80 to 82 atoms): 5 to 6 s each on 16 vCPUs (AMD EPYC).", "HSE06 single point, 6 runs (80 to 82 atoms): 11 to 27 s each on 16 vCPUs (AMD EPYC, Intel Xeon)."]}